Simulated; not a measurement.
{"formula": "RaPdO2", "space_group": "Cmcm", "property": "orbital make-up of the electronic states", "method": {"name": "r²SCAN, with Löwdin's projections of the states", "program": "our DFT code", "known_error": "In our tests on 61 crystals, our DFT code and VASP agreed within 0.05 eV on a centre and 1 point on a share nine times in ten, but another choice of orbitals often changes a share by 10 to 60% of itself, and typically moves a centre by 0.1 eV, or by 0.3 for an early metal's d and 0.7 for a metal's p."}, "notes": ["Our DFT code projects the states on free atoms' orbitals, made orthogonal by Löwdin's method, and our own script averages over energy, so counts and shares are approximate.", "A shell's centre is the mean energy of the middle 80% of its filled states, over all its element's atoms, and its marks are the means around their 10% and 90% points. Its count includes its share of the bonds, so a formally empty shell has one too.", "What a shell has below the lowest energy that is counted, as in the 2s bands of N, O and F, is left out, so its count can be short.", "Energies are from the valence-band top, and states are counted down to −12 eV. A shell may have gaps between its marks, so its centre is a mean and needn't be a level. Weight in a distant band can pull a mark far out, and the centre too.", "The shares of the highest filled and the lowest empty state are means over any states that are degenerate with them. Those within 0.3 eV can differ, since a flatter band nearby can outweigh that state.", "The rest of the states lies in shells that aren't named, such as most elements' outer s, or in no orbital, as between the atoms. Most metals' empty p shells aren't projected on, so their neighbours' counts and shares take in part of that weight.", "The empty d shell of Ra is projected on for the shares, and not for the counts.", "The d shell of Ra is wide enough to take in part of the neighbours' states, so its weight in the filled states can be too high.", "The values leave out spin–orbit coupling.", "The remaining notes are on the crystal's structure and ground state.", "Nearly all the compounds of Ra from which the hull is built are copies of like elements' compounds, so a missing competing phase is likelier than usual."], "caution": "The crystal's structure or ground state is in some doubt; see the notes after the results.", "structure": {"cell": {"a": 5.95, "b": 9.453, "c": 5.306}, "sites": [["Ra", "4c", 0, 0.3458, 0.25], ["Pd", "4a", 0, 0, 0], ["O", "8g", 0.2267, 0.083, 0.25]], "relaxed_in": "r²SCAN", "starting_structure": "a guess, made by putting other elements into another crystal's structure, with its cell estimated from like compounds, by learned potentials and a fit to DFT's volumes"}, "values": {"filled_shells": {"Pd 4d": {"electrons_per_atom": 8.6, "centre_eV": -3.32, "lower_mark_eV": -5.9, "upper_mark_eV": -1.2}, "O 2p": {"electrons_per_atom": 5.1, "centre_eV": -3.82, "lower_mark_eV": -6.0, "upper_mark_eV": -1.5}}, "shares_within_0.3_eV_of_the_valence_band_top_percent": {"Pd 4d": 74, "O 2p": 19, "Ra 6d": 4, "the rest": 3}, "shares_within_0.3_eV_of_the_conduction_band_bottom_percent": {"Pd 4d": 46, "O 2p": 37, "Ra 6d": 8, "the rest": 10}, "shares_of_the_highest_filled_state_percent": {"Pd 4d": 72, "O 2p": 23, "the rest": 5}, "shares_of_the_lowest_empty_state_percent": {"Pd 4d": 46, "O 2p": 33, "Ra 6d": 9, "the rest": 12}}, "ground_state": {"method": "r²SCAN", "program": "our DFT code", "energy_above_hull_meV_per_atom": 0, "magnetic_order": "none"}, "notes_on_the_results": {"notes": ["The remaining notes are on the crystal's structure and ground state.", "In our tests on compounds of Rh, Ir, Pd, Pt or Au with oxygen or a halogen, so narrow a gap in r²SCAN was typically 45 to 65% narrower than HSE06's, which may itself be too wide."]}, "run_times": {"this_property": ["Our DFT code, r²SCAN single point with density of states, 2 runs (8 atoms, 5×5×5 k-mesh, 11×11×11 k-mesh for the density of states): 12 to 22 s each on 16 vCPUs.", "Of these, the runs added for the analysis of the shells (methods run: r²SCAN) used 3.2 vCPU-minutes.", "Of these, the runs added for the analysis of the band edges (methods run: r²SCAN) used 5.9 vCPU-minutes.", "A calculation may also rest on runs that weren't added for it."]}}